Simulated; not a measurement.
{"series": "Single impacts of H at 25 eV on monoclinic HfO₂(-111), along the normal, aimed at point 1 of an evenly scattered sequence", "what_changes": "the surface's ending or coverage, and with it the atoms at the aim", "about": "These values are gathered from the members' own records, and the series may have further members that aren't given here. A pair of members is compared in the methods that have both. The methods disagree on it if two put it in opposite orders, each by more than any stated margin, and it's otherwise too close to tell if one is within that margin. Signs are counted likewise. A percentage is null where the mean size is within the margin. Agreement between methods doesn't show that they're right.", "quantities": [{"quantity": "the greatest kinetic energy of any of the slab's atoms, in eV", "methods_and_checks": ["Each value is from one trajectory of a neutral atom into a slab at rest, by Born–Oppenheimer dynamics in VASP in the functional that is named. It hasn't been checked against measurements."], "members": [{"member": "bare monoclinic HfO₂(-111)", "note": "Its own record lists a doubt.", "r²SCAN": 0.84}, {"member": "fluorinated monoclinic HfO₂(-111), with 18.3 F per nm²", "note": "Its own record lists a doubt.", "r²SCAN": 1.96}]}, {"quantity": "the potential energy at the step with the greatest force on the projectile, in eV", "methods_and_checks": ["Single points in VASP on structures from one r²SCAN trajectory for each member, counted from the slab at rest and the projectile far away. All the methods share those structures, and what an impact leaves is partly chance, so their agreement doesn't make a jump between members a trend. No such energy has been checked against a measurement."], "members": [{"member": "bare monoclinic HfO₂(-111)", "note": "Its own record lists a doubt.", "r²SCAN": 8.74, "r²SCAN+rVV10": 8.69, "PBEsol": 8.47, "RPBE": 8.99}, {"member": "fluorinated monoclinic HfO₂(-111), with 18.3 F per nm²", "note": "Its own record lists a doubt.", "r²SCAN": 14.54, "r²SCAN+rVV10": 14.5, "PBEsol": 14.37, "RPBE": 14.8}], "agreement": {"margin": 0.2, "all methods": {"on_each_member's_sign": {"agree": 2, "disagree": 0}, "on_each_pair's_order": {"agree": 1, "disagree": 0}}, "r²SCAN+rVV10 against r²SCAN": {"on_each_member's_sign": {"agree": 2, "disagree": 0}, "on_each_pair's_order": {"agree": 1, "disagree": 0}, "mean_difference": -0.045, "mean_absolute_difference_as_percent_of_the_mean_size": 0.4, "mean_absolute_difference_in_changes_between_members_as_percent_of_their_mean_size": 0.2}, "PBEsol against r²SCAN": {"on_each_member's_sign": {"agree": 2, "disagree": 0}, "on_each_pair's_order": {"agree": 1, "disagree": 0}, "mean_difference": -0.22, "mean_absolute_difference_as_percent_of_the_mean_size": 1.9, "mean_absolute_difference_in_changes_between_members_as_percent_of_their_mean_size": 1.7}, "RPBE against r²SCAN": {"on_each_member's_sign": {"agree": 2, "disagree": 0}, "on_each_pair's_order": {"agree": 1, "disagree": 0}, "mean_difference": 0.255, "mean_absolute_difference_as_percent_of_the_mean_size": 2.2, "mean_absolute_difference_in_changes_between_members_as_percent_of_their_mean_size": 0.2}}}]}